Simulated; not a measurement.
{"property": "local vibrational modes of a defect", "host": "4H-SiC", "formula": "SiC", "defect": "Mg on a site of Si paired with Si on a site of C", "symbol": "Mg_Si–Si_C", "charge": "-1", "space_group_of_the_host": "P6_3mc", "series": ["Local modes of Mg on a site of Si paired with another defect, in 4H-SiC", "Local modes of Mg_Si–Si_C in 4H-SiC, by charge", "Local modes of Mg_Si–Si_C(-1) across hosts"], "method": "Every value is calculated by DFT, and not measured, in the plane-wave PAW program VASP 6.6.1, and is in the meta-GGA r²SCAN unless it's under another method's name. The cell has 96 sites, on the lattice of r²SCAN in our DFT code, with one mean-value k-point, a cutoff of 500 eV and the PAW files C_GW_new, Mg and Si. Its charge has a uniform background, and its forces no correction for that. Each run began with a rough one in PBEsol, from neutral atoms, whose mismatch in charge can set off a BRMIX warning there. The form and spin that it starts from were the lowest at this charge in HSE06, in a search of many sites, shapes and spins in our DFT code, on an earlier build, in which this charge is stable for some Fermi levels. That leaves out states whose carrier spreads into the host's bands. Such a search misses a lower form in about 4% of cases. r²SCAN relaxed that start, and moved the light atom (Mg#1) by ±0.02 Å along three axes. The other force constants began as the perfect supercell's in r²SCAN, with guessed springs for new bonds. Those that a local mode needs were then calculated, by further moves along it, until at least 95% of it lay along calculated moves. That analysis is by our own code. To compare methods, the screened hybrid HSE06 and the GGAs PBEsol and RPBE were each set to relax the defect in that cell, and to move it there along the highest of those modes, up to three (only the highest of a degenerate set), allowing for a small change in their shape. All keep that one lattice. Each method's own would change its values. There is no dispersion term, spin–orbit coupling, temperature or zero-point expansion of the lattice.", "lab_check": "For modes of heavier atoms, r²SCAN passed a check against 45 measured lines in semiconductors, with none in an oxide. It found no mode for one. Its harmonic values of the rest were 2.0% off on average and 9% at worst, and its changes between defects in one host were 8% off, with the right sign in 269 of the 270 that were over 3%. HSE06 was about 2% off, and PBEsol and RPBE 3 to 4% too low. Over both H and heavier atoms, 45 isotope shifts were 4.6% off. Most of the measured lines were read in abstracts, reviews and tables, and no mode in a gap of the host's bands was among them.", "known_error": "In 95 defects in oxides, nitrides and other crystals with wide gaps, a cell of about twice this size changed local modes by 0.5% on average and 2.6% at most, but for one that relaxed otherwise. A 2×2×2 k-mesh changed those of about 120 defects by 0.2% on average and 3% at most. Harder PAW files at 950 eV changed 115 defects' modes by 0.5% on average and 7% at most. Moving every atom changed three defects' by at most 0.2%. A mode near a band's edge can count as local in one cell and not in another, and one can be missed if it's weakly localised, above all in a gap, or if it lies mostly on a displaced neighbour. Under 1,000 cm⁻¹ HSE06's values, which come from its forces, are now and then rough. ", "definitions": "A local mode here lies outside the perfect crystal's phonon bands (over 1% above their top, or in a gap and 2.5% clear of them), and has at least 30% of its kinetic energy on the light atoms and their neighbours. The defect's other atoms may have modes of their own, which are given apart, and only where they were calculated and lie over 2% above the bands. The point group is that of the atoms within about 3 Å of the defect, to 0.05 Å. Modes that it makes degenerate are given as one, at their mean, since the cell's shape and its k-points can split them, and can lower the point group too. Wavenumbers are harmonic unless they're called anharmonic, and are for each element's commonest isotope. Whether a mode shows in infrared absorption or Raman scattering isn't calculated. A light atom's force constants and own wavenumbers are with every other atom held, along its three principal axes, and aren't lines of a spectrum. Its quartiles are those of the wavenumbers among which its kinetic energy along that axis is shared once all atoms move. Inside the host's bands these are rough, since they rest mostly on the perfect crystal's force constants, and are no sharp lines. A small v is a vacancy.", "structure_in_r²SCAN": {"shape": "One Mg lies 0.68 Å from a 4-fold site of Si, with 4 C at 2.03 to 2.40 Å and 4 Si at 2.40 to 2.63 Å. One Si lies on a 4-fold site of C, with 3 Si at 2.16 to 2.17 Å and 1 Mg at 2.40 Å. Those two atoms are 2.40 Å apart.", "point_group": "C3v", "atoms_Å": {"Mg#1": "0.000 0.000 0.000", "C#2": "-0.001 -2.032 -0.015", "C#3": "-1.762 1.014 -0.014", "C#4": "1.761 1.014 -0.017", "Si#5": "-0.001 -0.008 2.396", "C#6": "0.000 -0.003 -2.398", "Si#7": "1.618 0.930 -1.842", "Si#8": "-1.619 0.930 -1.842", "Si#9": "-0.002 -1.868 -1.846"}, "largest_force_left_eV/Å": 0.007}, "electrons_in_r²SCAN": {"net_spin_μB": 1, "moments_in_the_atoms'_spheres_μB": {"C#2": 0.05, "Si#5": 0.23}, "least_gap_within_one_spin_at_the_k_point_eV": 1.24, "energies_of_other_net_spins_above_it_unrelaxed_eV": {"3 μB": 2.51}}, "top_of_the_host's_phonon_bands_in_r²SCAN": "956 cm⁻¹, from the force constants of a perfect cell of 160 sites. Those lack the long-range field of the longest longitudinal optical waves, which may lie higher, or in a gap. Without that field a gap among the optical bands can also close, and a mode in it then isn't listed.", "local_modes": [{"r²SCAN_wavenumber_cm⁻¹": 968, "degeneracy": 2, "split_in_this_cell_into_cm⁻¹": [969, 966], "lies": "1% above the host's phonon bands, but so near them that the longest longitudinal optical waves, which the cell lacks, may reach it", "motion": "It's mostly a motion of other atoms, with under a tenth of its kinetic energy on Mg#1.", "shares_of_its_kinetic_energy": {"C#3": 0.22, "C#4": 0.2, "C#2": 0.18}, "by_method_cm⁻¹": {"r²SCAN": 969, "HSE06": 975, "PBEsol": 953, "RPBE": 959}, "methods'_range_as_%_of_their_mean": 2.3}, {"r²SCAN_wavenumber_cm⁻¹": 701, "degeneracy": 2, "split_in_this_cell_into_cm⁻¹": [704, 698], "lies": "in the gap between the host's phonon bands, from 627 to 740 cm⁻¹", "motion": "It's mostly a motion of other atoms, with under a tenth of its kinetic energy on Mg#1.", "shares_of_its_kinetic_energy": {"C#6": 0.51, "C#4": 0.06, "C#3": 0.06, "C#2": 0.05, "Si#9": 0.04, "Si#7": 0.04, "Si#8": 0.04, "Mg#1": 0.03}, "isotopes_in_r²SCAN": [{"change": "²⁶Mg in place of ²⁴Mg at Mg#1", "wavenumber_cm⁻¹": 700, "shift_cm⁻¹": -0.7}], "by_method_cm⁻¹": {"r²SCAN": 704, "HSE06": 711, "PBEsol": 693, "RPBE": 698}, "methods'_range_as_%_of_their_mean": 2.6}, {"r²SCAN_wavenumber_cm⁻¹": 682, "degeneracy": 2, "split_in_this_cell_into_cm⁻¹": [682, 682], "lies": "in the gap between the host's phonon bands, from 627 to 740 cm⁻¹", "shares_of_its_kinetic_energy": {"C#6": 0.19, "C#4": 0.17, "C#3": 0.16, "C#2": 0.15, "Mg#1": 0.11, "Si#7": 0.04, "Si#8": 0.04, "Si#9": 0.03}, "isotopes_in_r²SCAN": [{"change": "²⁶Mg in place of ²⁴Mg at Mg#1", "wavenumber_cm⁻¹": 679, "shift_cm⁻¹": -2.9}], "by_method_cm⁻¹": {"r²SCAN": 682, "HSE06": 684, "PBEsol": 664, "RPBE": 671}, "methods'_range_as_%_of_their_mean": 2.9}, {"r²SCAN_wavenumber_cm⁻¹": 670, "degeneracy": 1, "lies": "in the gap between the host's phonon bands, from 627 to 740 cm⁻¹", "motion": "It's mostly a motion of other atoms, with under a tenth of its kinetic energy on Mg#1.", "shares_of_its_kinetic_energy": {"C#2": 0.21, "C#3": 0.18, "C#4": 0.15, "C#6": 0.13, "Si#9": 0.04, "Si#8": 0.04, "Si#7": 0.03}, "moves_for_a_longest_of_1": {"Mg#1": "0.02 0.04 -0.05", "C#2": "0.01 -0.84 -0.54", "C#3": "-0.68 0.39 -0.48", "C#4": "0.63 0.35 -0.42", "C#6": "0.01 0.06 0.79", "Si#7": "-0.10 -0.07 0.21", "Si#8": "0.10 -0.07 0.23", "Si#9": "0.00 0.11 0.26"}, "changes_of_bonds_with_those_moves": {"Mg#1–C#4": 0.69, "Mg#1–C#2": 0.88, "Mg#1–C#3": 0.79, "Mg#1–C#6": -0.84, "Mg#1–Si#7": -0.3, "Mg#1–Si#8": -0.29, "Mg#1–Si#9": -0.27}}], "light_atoms_in_r²SCAN": [{"atom": "Mg#1", "neighbours_Å": {"C#4": 2.032, "C#2": 2.032, "C#3": 2.032, "Si#5": 2.396, "C#6": 2.398, "Si#7": 2.622, "Si#8": 2.623, "Si#9": 2.626}, "principal_axes": [{"axis": "-0.96 -0.28 0.01", "force_constant_eV/Å²": 17.8, "own_wavenumber_cm⁻¹": 449, "quartiles_cm⁻¹": [230, 370, 550]}, {"axis": "-0.28 0.96 -0.02", "force_constant_eV/Å²": 17.7, "own_wavenumber_cm⁻¹": 447, "quartiles_cm⁻¹": [240, 370, 540]}, {"axis": "0.00 0.02 1.00", "force_constant_eV/Å²": 13.0, "own_wavenumber_cm⁻¹": 383, "quartiles_cm⁻¹": [190, 390, 470]}]}], "bonds_by_method_Å": {"mean from Mg#1 to C#4, C#2 and C#3": {"r²SCAN": 2.032, "HSE06": 2.033, "PBEsol": 2.036, "RPBE": 2.035}}, "host_crystal": {"primitive_cell_Å": ["3.0779 0.0000 0.0000", "-1.5390 2.6655 0.0000", "0.0000 0.0000 10.0772"], "supercell_matrices": {"96 sites": [[4, 2, 0], [-2, 2, 0], [1, 2, 1]]}}, "run_times": ["r²SCAN relaxation, force constants and local modes, in VASP, in the small cell (96 atoms): 11,267 s on 16 vCPUs (AMD EPYC).", "HSE06 relaxation and displacements, in VASP, in the small cell (96 atoms): 2,334 s on 32 vCPUs (Intel Xeon).", "PBEsol relaxation and displacements, in VASP, in the small cell (96 atoms): 9,251 s on 16 vCPUs (AMD EPYC).", "RPBE relaxation and displacements, in VASP, in the small cell (96 atoms): 1,054 s on 16 vCPUs (AMD EPYC).", "r²SCAN single point at another spin, in VASP, in the small cell (96 atoms): 230 s on 16 vCPUs (AMD EPYC)."]}